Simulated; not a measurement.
{"material": "P-3m1 Ni₂In₃(10-10) on P6₃/m Ca₅P₃O₁₂F(11-20)", "family": "metals on semiconductors and insulators", "design": {"substrate": "Ca5P3O12F", "film": "Ni2In3", "fit": 1}, "method": "One abrupt interface between two stoichiometric slabs in vacuum, at 0 K, with the film strained to the substrate. Indices are on the axes of each space group's standard setting. Each crystal was relaxed beforehand in r²SCAN+rVV10 in VASP. The learned potential PET-MAD ranked its faces and endings, and with D3 chose the arrangement, and but for magnetic metals and some other magnets set the film's thinning and inner displacements and each slab's far face, which DFT holds as they are. r²SCAN+rVV10 in our DFT code (PAW, 480 eV, dipole correction) relaxed up to 6 Å on each side of the interface, and the same atoms of each slab alone, for up to three pairs of endings. The values are those of the pair with the highest work of separation less the cost of its two cuts, which is the potential's less what the bare slabs gain in DFT. Band edges are those of the unstrained bulk crystals in HSE06, plus any spin–orbit shift from r²SCAN in VASP, lined up by the atoms' potentials in each slab's middle, and followed to the interface along any field there.", "check_against_measurements": {"summary": "The barriers were compared with published measurements on 249 pairs, whatever face was measured and with a pair's two barriers related by its measured gap, and were 0.45 eV off for electrons and 0.53 for holes (root mean square), with the largest misses on wide gaps. Their differences between two substrates under one metal beat predicting none, though for electrons only narrowly without the gaps of over 5 eV, but those between two metals on one substrate didn't: they were 0.44 eV off against 0.38, though 70% of those measured at 0.2 eV or more had the right sign. The works were compared with those of 62 pairs, mostly from liquid drops on ceramics or glass and then raised by 28% (the median by which the solid metals' calculated surface energies exceed their liquids' measured surface tensions), and were 0.76 J/m² too high on average, most of all on nitrides, SiC and diamond, and their differences were worse than predicting none (1.04 against 0.54 J/m²). The dipole is unchecked. Where two metals' barriers were calculated to differ by 0.65 eV or more, the measured difference was typically a third of that, so a ranking of metals is the calculation's, and may not hold in real contacts. The 25 electron barriers that were calculated at 0.6 eV or less, with 1.5 eV or more for holes, were 0.5 eV too low on average. About a fifth of the library was added after this comparison: most of its magnets, ordered alloys and semimetals, every crystal of over 24 atoms, and those with Pr, Nd or a noble gas. Eleven electron barriers with those metals, seven of them Cr's, were then 0.77 eV off, or 0.43 without Cr on BN, which was 2.2 eV too low. Three more were stopped unfinished.", "properties": {"electron barrier": {"bar": "missed, with an error in a change of substrate of 0.63 eV, against a bar of 0.40 and 1.31 for predicting no change", "least_change_taken_as_resolved": "0.65 eV"}, "hole barrier": {"bar": "missed, with an error in a change of substrate of 0.80 eV, against a bar of 0.40 and 1.71 for predicting no change", "least_change_taken_as_resolved": "0.8 eV"}}, "failed": {"a barrier's change between two metals on one substrate": "an error of 0.44 eV, against a bar of 0.40 and 0.38 for predicting no change", "work of separation": "an error in a change of 1.04 J/m², against a bar of 0.45 and 0.54 for predicting no change"}}, "known_limit": "Against measurements of liquid metals on crystals with a gap, this method's works of separation did worse than predicting no change. They are those of ideal, clean faces, and can be many times the measured ones, above all on diamond, SiC and nitrides.", "warnings": ["Only those faces of Ca₅P₃O₁₂F that have small cells were tried, so it may have one of lower energy.", "Nothing tests how far the two crystals would react in time, or whether this interface could be grown. Other faces, endings or oxygen contents can give very different values."], "caution": "Some of these results are doubtful; see the notes after them.", "substrate": {"formula": "Ca5P3O12F", "space_group": "P6_3/m", "lattice_lengths_A": [9.32, 9.32, 6.859], "face": "(11-20)", "cells_in_the_ending": 1, "outer_planes_before_relaxing": "Ca₂OF, O₄ at 1.1 Å, Ca₂PO at 1.4 Å, PO₂ at 1.9 Å (the cut goes through a plane of Ca₄O₂F₂, and leaves it partly filled, with Ca₂OF)", "on_the_relaxed_bare_face": "each element's outermost atom lies at a depth of 0.0 Å for O, 0.6 Å for F, 0.7 Å for Ca and 1.3 Å for P", "hse06_gap_eV": 7.54, "r2scan_rvv10_gap_without_spin_orbit_coupling_eV": 6.38, "spin_orbit_coupling_included": false, "bare_ionisation_energy_eV": 7.09, "bare_electron_affinity_eV": -0.45}, "film": {"formula": "Ni2In3", "space_group": "P-3m1", "lattice_lengths_A": [4.377, 4.377, 5.264], "face": "(10-10)", "cells_in_the_ending": 1, "outer_planes_before_relaxing": "NiIn, NiIn at 1.3 Å, In at 2.5 Å", "on_the_relaxed_bare_face": "each element's outermost atom lies at a depth of 0.0 Å for In and 0.3 Å for Ni", "note": "The lattice lengths are the unstrained crystal's, and the bare levels the strained film's.", "bare_work_function_eV": 4.34}, "fit": "5 cells of Ni₂In₃(10-10) on 1 of Ca₅P₃O₁₂F(11-20), with [1-21-3] along [0001], in 110.7 Å² and 268 atoms; the film is strained by +0.4% and −4.2% in the plane and +2.0% along its normal", "values": {"electron_barrier_eV": 3.38, "hole_barrier_eV": 4.16, "work_of_separation_J_per_m2": 0.75, "shortest_distance_across_A": 2.03, "interface_dipole_eV": 1.41}, "standard_errors": {}, "definitions": {"electron_barrier_eV": "The substrate's conduction edge less the Fermi level.", "hole_barrier_eV": "The Fermi level less the substrate's valence edge.", "work_of_separation_J_per_m2": "The energy to part the interface into two relaxed slabs, with the film still strained.", "shortest_distance_across_A": "The shortest distance between an atom of the substrate and one of the film.", "interface_dipole_eV": "How far joining raises the film's levels against the substrate's, from where a common vacuum level puts them."}, "search": ["the learned potential PET-MAD, with D3's dispersion, relaxed 64 placings of 2 pairs of endings, and has a work of separation of 0.83 J/m² for this one", "Ca₅P₃O₁₂F ends, before relaxing and in one cell of its face, in Ca₂OF, O₄ at 1.1 Å, Ca₂PO at 1.4 Å, PO₂ at 1.9 Å (the cut goes through a plane of Ca₄O₂F₂, and leaves it partly filled, with Ca₂OF)", "Ni₂In₃ ends, before relaxing and in one cell of its face, in NiIn, NiIn at 1.3 Å, In at 2.5 Å"], "other_endings": ["in the same DFT with Ni₂In₃ ending in In, NiIn at 1.3 Å, NiIn at 2.5 Å, which ranks 0.17 J/m² behind: electron barrier 3.20 eV, hole barrier 4.35 eV, dipole +1.43 eV and work of separation 0.58 J/m², with a bare work function of 4.18 eV for Ni₂In₃ and In–F nearest across (its joined cell's furthest atom, of O, moved 0.59 Å)"], "bonding": "shortest distance across 2.03 Å (Ni–O, the film's atom first); contacts within 1.17 times their covalent radii and 0.7 Å of both atoms' shortest: Ni–O 1.8 per nm² at 2.03–2.10 Å, Ni–F 0.9 per nm² at 2.03 Å, In–O 1.8 per nm² at 2.32–2.39 Å, Ni–Ca 2.7 per nm² at 2.83–3.49 Å, In–Ca 3.6 per nm² at 3.22–3.68 Å", "structure": {"cell_A": [[6.859, 0.0, 0.0], [0.0, 16.142, 0.0], [0.0, 0.0, 48.0]], "symbols": "O Ca Ca F O O O O P Ca Ca O P O O O O O O P Ca Ca P O O O O O O P O Ca Ca P O O O O O Ca Ca Ca Ca F F O O O O O P Ca Ca O P O O O O O O P Ca Ca P O O O O O O P O Ca Ca P O O O O O Ca Ca Ca Ca F F O O O O O P Ca Ca O P O O O O O O P Ca Ca P O O O O O O P O Ca Ca P O O O O O Ca Ca Ca Ca F F O O O O O P Ca Ca O P O O O O O O P Ca Ca P O O O O O O P O Ca Ca P O O O O Ca Ca F O In Ni In Ni In In Ni In Ni In In Ni In Ni In In Ni In Ni In In Ni In Ni In In Ni In Ni In In Ni In Ni In In Ni In Ni In In Ni In Ni In In Ni In Ni In In Ni In Ni In In Ni In Ni In In Ni In Ni In In Ni In Ni In In Ni In Ni In In Ni In Ni In In Ni In Ni In In Ni In Ni In In Ni In Ni In In Ni In Ni In", "substrate_atoms": 168, "positions_from_the_learned_potential_A": [[1.61, 7.06, 6.67], [0.19, 10.88, 7.35], [0.27, 5.38, 7.42], [5.16, 16.05, 7.22], [1.57, 12.49, 7.6], [2.69, 2.26, 7.8], [0.26, 3.02, 7.83], [1.63, 9.36, 7.79], [1.68, 7.84, 7.98], [4.99, 1.93, 8.16], [5.11, 14.26, 8.43], [5.15, 11.89, 8.23], [1.65, 3.09, 8.54], [1.98, 4.6, 8.66], [5.21, 5.47, 8.6], [0.42, 7.36, 8.82], [2.88, 7.52, 8.89], [2.9, 14.22, 8.9], [0.43, 14.19, 9.07], [1.68, 13.29, 8.89], [1.7, 0.15, 9.35], [5.04, 7.87, 9.49], [5.14, 11.07, 9.55], [3.99, 10.07, 9.69], [6.42, 10.18, 9.48], [6.32, 0.7, 9.8], [3.85, 0.72, 9.93], [1.57, 2.51, 9.99], [4.94, 3.36, 10.03], [5.16, 4.89, 10.01], [1.76, 12.38, 10.16], [1.78, 9.99, 10.37], [1.79, 6.07, 10.49], [5.13, 0.26, 10.65], [5.12, 14.88, 10.84], [4.04, 5.6, 10.81], [6.47, 5.17, 10.79], [5.17, 12.02, 10.76], [1.72, 15.15, 11.38], [6.83, 2.76, 11.62], [0.02, 13.44, 11.61], [3.42, 13.42, 11.65], [3.38, 2.64, 11.64], [1.76, 8.08, 11.64], [5.29, 8.09, 11.69], [5.18, 1.01, 11.99], [1.74, 4.17, 12.41], [2.96, 10.85, 12.42], [0.49, 10.83, 12.41], [1.71, 1.28, 12.52], [1.71, 15.9, 12.73], [5.14, 10.08, 12.73], [5.14, 6.12, 12.83], [5.14, 3.77, 12.98], [1.71, 11.29, 13.22], [1.71, 12.83, 13.25], [5.14, 13.51, 13.3], [0.48, 15.45, 13.52], [2.95, 15.45, 13.52], [2.95, 6.01, 13.63], [0.48, 6.01, 13.63], [1.71, 5.1, 13.64], [1.71, 8.13, 13.92], [5.14, 16.08, 14.02], [5.14, 2.97, 14.3], [3.91, 2.06, 14.31], [6.38, 2.06, 14.31], [6.38, 8.76, 14.42], [3.91, 8.76, 14.42], [1.71, 10.7, 14.63], [5.14, 11.38, 14.69], [5.14, 12.93, 14.72], [1.71, 4.3, 14.96], [1.71, 1.95, 15.11], [1.71, 14.14, 15.21], [5.14, 8.31, 15.21], [5.14, 6.79, 15.42], [3.91, 13.39, 15.51], [6.38, 13.39, 15.51], [5.14, 3.91, 15.52], [1.71, 7.09, 16.03], [0.0, 10.76, 16.3], [6.85, 5.38, 16.3], [3.43, 5.38, 16.3], [3.42, 10.76, 16.3], [1.71, 16.14, 16.3], [5.14, 16.14, 16.3], [5.14, 9.06, 16.57], [1.71, 12.23, 17.08], [2.95, 2.76, 17.09], [0.48, 2.76, 17.09], [1.71, 9.35, 17.18], [1.71, 7.83, 17.39], [5.14, 2.01, 17.39], [5.14, 14.2, 17.49], [5.14, 11.84, 17.64], [1.71, 3.22, 17.88], [1.71, 4.76, 17.91], [5.14, 5.44, 17.96], [0.48, 7.38, 18.18], [2.95, 7.38, 18.18], [2.95, 14.08, 18.29], [0.48, 14.08, 18.29], [1.71, 13.17, 18.3], [1.71, 0.06, 18.58], [5.14, 8.01, 18.68], [5.14, 11.04, 18.96], [3.91, 10.13, 18.97], [6.38, 10.13, 18.97], [6.38, 0.69, 19.08], [3.91, 0.69, 19.08], [1.71, 2.63, 19.29], [5.14, 3.31, 19.35], [5.14, 4.85, 19.38], [1.71, 12.37, 19.61], [1.71, 10.02, 19.77], [1.71, 6.06, 19.87], [5.14, 0.24, 19.87], [5.14, 14.87, 20.11], [3.92, 5.3, 20.2], [6.39, 5.28, 20.18], [5.18, 11.98, 20.19], [1.86, 15.14, 20.69], [6.85, 2.74, 20.92], [6.85, 13.49, 20.95], [3.42, 13.36, 20.92], [3.43, 2.7, 20.94], [1.83, 8.07, 20.93], [5.09, 8.07, 20.94], [5.13, 1.01, 21.22], [1.76, 4.14, 21.76], [3.04, 10.97, 21.78], [0.58, 10.68, 21.74], [1.64, 1.27, 21.82], [1.67, 15.88, 22.02], [5.22, 10.1, 21.99], [5.21, 6.12, 22.16], [5.16, 3.76, 22.51], [1.74, 11.26, 22.57], [1.57, 12.8, 22.63], [4.88, 13.67, 22.71], [0.36, 15.36, 22.62], [2.8, 15.53, 23.0], [2.97, 5.98, 23.08], [0.55, 6.06, 22.84], [1.7, 5.08, 22.98], [1.73, 8.17, 23.14], [5.11, 16.05, 23.22], [5.11, 2.86, 23.77], [3.86, 1.96, 23.67], [6.32, 1.92, 23.74], [6.38, 8.58, 23.43], [3.94, 8.8, 23.74], [1.8, 10.62, 23.96], [5.42, 11.61, 24.0], [5.02, 13.08, 24.12], [1.68, 4.23, 24.27], [1.65, 1.92, 24.17], [1.54, 14.14, 24.52], [5.25, 8.25, 24.38], [5.14, 6.76, 24.66], [3.68, 13.12, 24.94], [6.02, 14.0, 24.87], [5.07, 3.7, 25.06], [3.51, 5.32, 25.31], [3.71, 10.69, 25.22], [1.17, 0.06, 25.31], [5.39, 9.08, 25.69], [1.27, 14.01, 41.33], [6.48, 15.4, 39.97], [4.42, 13.77, 40.16], [2.14, 14.69, 38.75], [4.2, 0.15, 38.62], [2.96, 12.64, 37.43], [5.09, 0.85, 36.1], [3.0, 15.38, 36.16], [0.77, 0.17, 34.88], [2.85, 1.79, 34.83], [1.56, 14.23, 33.57], [6.46, 15.38, 32.26], [4.38, 13.76, 32.31], [2.15, 14.69, 31.05], [4.22, 0.15, 30.89], [0.27, 15.92, 29.73], [5.13, 0.82, 28.36], [3.04, 15.31, 28.3], [0.86, 0.18, 27.29], [2.99, 1.86, 27.26], [4.02, 10.78, 41.33], [2.36, 12.17, 39.97], [0.3, 10.54, 40.16], [4.88, 11.46, 38.75], [0.09, 13.07, 38.62], [5.7, 9.41, 37.43], [0.97, 13.77, 36.1], [5.75, 12.15, 36.16], [3.51, 13.09, 34.88], [5.59, 14.7, 34.83], [4.3, 11.0, 33.57], [2.35, 12.15, 32.26], [0.27, 10.54, 32.31], [4.85, 11.5, 31.05], [0.08, 13.09, 30.89], [2.9, 12.64, 29.7], [0.94, 13.81, 28.38], [5.61, 12.16, 28.35], [3.44, 13.03, 27.12], [5.68, 14.73, 27.07], [2.64, 4.33, 41.33], [0.99, 5.72, 39.97], [5.79, 4.09, 40.16], [3.51, 5.01, 38.75], [5.58, 6.61, 38.62], [4.33, 2.95, 37.43], [6.46, 7.31, 36.1], [4.38, 5.69, 36.16], [2.14, 6.63, 34.88], [4.22, 8.24, 34.83], [2.93, 4.55, 33.57], [0.97, 5.69, 32.26], [5.76, 4.08, 32.31], [3.53, 4.98, 31.05], [5.58, 6.63, 30.99], [1.56, 6.13, 29.81], [6.48, 7.28, 28.54], [4.46, 5.57, 28.48], [2.19, 6.62, 27.44], [4.2, 8.18, 27.48], [6.76, 7.55, 41.33], [5.11, 8.94, 39.97], [3.04, 7.31, 40.16], [0.77, 8.24, 38.75], [2.83, 9.84, 38.62], [1.58, 6.18, 37.43], [3.71, 10.54, 36.1], [1.63, 8.92, 36.16], [6.26, 9.86, 34.88], [1.48, 11.47, 34.83], [0.19, 7.78, 33.57], [5.09, 8.92, 32.26], [3.01, 7.31, 32.31], [0.78, 8.24, 31.06], [2.83, 9.85, 30.92], [5.7, 9.46, 29.78], [3.62, 10.54, 28.4], [1.53, 8.94, 28.34], [6.22, 9.86, 27.36], [1.32, 11.57, 27.18], [5.39, 1.1, 41.33], [3.74, 2.49, 39.97], [1.67, 0.86, 40.16], [6.25, 1.78, 38.75], [1.46, 3.38, 38.62], [0.21, 15.87, 37.43], [2.34, 4.08, 36.1], [0.26, 2.46, 36.16], [4.89, 3.4, 34.88], [0.11, 5.02, 34.83], [5.67, 1.32, 33.57], [3.72, 2.46, 32.26], [1.64, 0.85, 32.31], [6.26, 1.78, 31.07], [1.48, 3.36, 30.89], [4.37, 2.92, 29.7], [2.34, 4.12, 28.35], [0.26, 2.49, 28.27], [5.02, 3.41, 27.11], [0.2, 5.18, 27.01]], "relaxed_positions_A": [[1.61, 7.06, 6.67], [0.19, 10.88, 7.35], [0.27, 5.38, 7.42], [5.16, 16.05, 7.22], [1.57, 12.49, 7.6], [2.69, 2.26, 7.8], [0.26, 3.02, 7.83], [1.63, 9.36, 7.79], [1.68, 7.84, 7.98], [4.99, 1.93, 8.16], [5.11, 14.26, 8.43], [5.15, 11.89, 8.23], [1.65, 3.09, 8.54], [1.98, 4.6, 8.66], [5.21, 5.47, 8.6], [0.42, 7.36, 8.82], [2.88, 7.52, 8.89], [2.9, 14.22, 8.9], [0.43, 14.19, 9.07], [1.68, 13.29, 8.89], [1.7, 0.15, 9.35], [5.04, 7.87, 9.49], [5.14, 11.07, 9.55], [3.99, 10.07, 9.69], [6.42, 10.18, 9.48], [6.32, 0.7, 9.8], [3.85, 0.72, 9.93], [1.57, 2.51, 9.99], [4.94, 3.36, 10.03], [5.16, 4.89, 10.01], [1.76, 12.38, 10.16], [1.78, 9.99, 10.37], [1.79, 6.07, 10.49], [5.13, 0.26, 10.65], [5.12, 14.88, 10.84], [4.04, 5.6, 10.81], [6.47, 5.17, 10.79], [5.17, 12.02, 10.76], [1.72, 15.15, 11.38], [6.83, 2.76, 11.62], [0.02, 13.44, 11.61], [3.42, 13.42, 11.65], [3.38, 2.64, 11.64], [1.76, 8.08, 11.64], [5.29, 8.09, 11.69], [5.18, 1.01, 11.99], [1.74, 4.17, 12.41], [2.96, 10.85, 12.42], [0.49, 10.83, 12.41], [1.71, 1.28, 12.52], [1.71, 15.9, 12.73], [5.14, 10.08, 12.73], [5.14, 6.12, 12.83], [5.14, 3.77, 12.98], [1.71, 11.29, 13.22], [1.71, 12.83, 13.25], [5.14, 13.51, 13.3], [0.48, 15.45, 13.52], [2.95, 15.45, 13.52], [2.95, 6.01, 13.63], [0.48, 6.01, 13.63], [1.71, 5.1, 13.64], [1.71, 8.13, 13.92], [5.14, 16.08, 14.02], [5.14, 2.97, 14.3], [3.91, 2.06, 14.31], [6.38, 2.06, 14.31], [6.38, 8.76, 14.42], [3.91, 8.76, 14.42], [1.71, 10.7, 14.63], [5.14, 11.38, 14.69], [5.14, 12.93, 14.72], [1.71, 4.3, 14.96], [1.71, 1.95, 15.11], [1.71, 14.14, 15.21], [5.14, 8.31, 15.21], [5.14, 6.79, 15.42], [3.91, 13.39, 15.51], [6.38, 13.39, 15.51], [5.14, 3.91, 15.52], [1.71, 7.09, 16.03], [0.0, 10.76, 16.3], [6.85, 5.38, 16.3], [3.43, 5.38, 16.3], [3.42, 10.76, 16.3], [1.71, 16.14, 16.3], [5.14, 16.14, 16.3], [5.14, 9.06, 16.57], [1.71, 12.23, 17.08], [2.95, 2.76, 17.09], [0.48, 2.76, 17.09], [1.71, 9.35, 17.18], [1.71, 7.83, 17.39], [5.14, 2.01, 17.39], [5.14, 14.2, 17.49], [5.14, 11.84, 17.64], [1.71, 3.22, 17.88], [1.71, 4.76, 17.91], [5.14, 5.44, 17.96], [0.48, 7.38, 18.18], [2.95, 7.38, 18.18], [2.95, 14.08, 18.29], [0.48, 14.08, 18.29], [1.71, 13.17, 18.3], [1.71, 0.06, 18.58], [5.14, 8.01, 18.68], [5.14, 11.04, 18.96], [3.91, 10.13, 18.97], [6.38, 10.13, 18.97], [6.38, 0.69, 19.08], [3.91, 0.69, 19.08], [1.71, 2.63, 19.29], [5.14, 3.31, 19.35], [5.14, 4.85, 19.38], [1.71, 12.37, 19.61], [1.71, 10.02, 19.77], [1.71, 6.06, 19.87], [5.14, 0.24, 19.87], [5.14, 14.86, 20.08], [3.92, 5.31, 20.19], [6.39, 5.29, 20.17], [5.18, 11.98, 20.18], [1.86, 15.15, 20.68], [6.85, 2.73, 20.95], [6.84, 13.5, 20.98], [3.41, 13.37, 20.94], [3.43, 2.69, 20.97], [1.84, 8.07, 20.92], [5.11, 8.07, 20.92], [5.13, 0.99, 21.23], [1.76, 4.15, 21.74], [3.04, 10.98, 21.75], [0.58, 10.7, 21.72], [1.64, 1.27, 21.82], [1.68, 15.88, 22.02], [5.23, 10.11, 22.02], [5.21, 6.13, 22.17], [5.15, 3.76, 22.46], [1.74, 11.26, 22.55], [1.58, 12.8, 22.62], [4.91, 13.66, 22.68], [0.36, 15.36, 22.61], [2.8, 15.52, 23.0], [2.97, 5.99, 23.06], [0.55, 6.06, 22.81], [1.71, 5.08, 22.97], [1.73, 8.17, 23.15], [5.12, 16.05, 23.28], [5.1, 2.88, 23.74], [3.85, 1.98, 23.62], [6.32, 1.95, 23.71], [6.39, 8.59, 23.42], [3.96, 8.82, 23.71], [1.82, 10.6, 23.93], [5.43, 11.59, 23.97], [5.02, 13.06, 24.1], [1.68, 4.24, 24.26], [1.65, 1.93, 24.23], [1.54, 14.12, 24.53], [5.25, 8.25, 24.37], [5.14, 6.76, 24.62], [3.67, 13.1, 24.89], [6.02, 13.98, 24.85], [5.04, 3.74, 25.01], [3.49, 5.35, 25.31], [3.71, 10.69, 25.22], [1.13, 0.04, 25.26], [5.37, 9.07, 25.69], [1.26, 14.01, 41.34], [6.47, 15.4, 39.98], [4.4, 13.77, 40.17], [2.12, 14.69, 38.77], [4.19, 0.15, 38.64], [2.94, 12.64, 37.44], [5.07, 0.85, 36.11], [2.99, 15.37, 36.17], [0.76, 0.17, 34.89], [2.84, 1.78, 34.84], [1.54, 14.23, 33.58], [6.45, 15.37, 32.27], [4.37, 13.76, 32.32], [2.13, 14.68, 31.07], [4.21, 0.14, 30.9], [0.26, 15.91, 29.74], [5.14, 0.84, 28.35], [3.03, 15.33, 28.31], [0.84, 0.17, 27.27], [3.0, 1.87, 27.27], [4.0, 10.78, 41.34], [2.35, 12.17, 39.98], [0.29, 10.54, 40.17], [4.87, 11.46, 38.77], [0.08, 13.06, 38.64], [5.69, 9.41, 37.44], [0.96, 13.76, 36.11], [5.73, 12.15, 36.17], [3.5, 13.09, 34.89], [5.58, 14.7, 34.84], [4.29, 11.0, 33.58], [2.33, 12.14, 32.27], [0.25, 10.53, 32.32], [4.83, 11.49, 31.07], [0.07, 13.09, 30.91], [2.89, 12.64, 29.72], [0.94, 13.82, 28.38], [5.64, 12.17, 28.39], [3.47, 13.04, 27.18], [5.66, 14.72, 27.09], [2.63, 4.32, 41.34], [0.98, 5.71, 39.98], [5.77, 4.08, 40.17], [3.5, 5.0, 38.77], [5.56, 6.61, 38.64], [4.31, 2.95, 37.44], [6.44, 7.31, 36.11], [4.36, 5.69, 36.17], [2.13, 6.63, 34.89], [4.21, 8.24, 34.84], [2.92, 4.54, 33.58], [0.96, 5.69, 32.27], [5.74, 4.08, 32.32], [3.53, 4.96, 31.06], [5.57, 6.63, 31.0], [1.56, 6.14, 29.84], [6.47, 7.31, 28.55], [4.46, 5.57, 28.47], [2.21, 6.61, 27.49], [4.2, 8.19, 27.49], [6.75, 7.55, 41.34], [5.09, 8.94, 39.98], [3.03, 7.31, 40.17], [0.75, 8.23, 38.77], [2.82, 9.83, 38.64], [1.57, 6.18, 37.44], [3.7, 10.53, 36.11], [1.62, 8.92, 36.17], [6.24, 9.86, 34.89], [1.47, 11.47, 34.84], [0.17, 7.77, 33.58], [5.08, 8.92, 32.27], [3.0, 7.3, 32.32], [0.76, 8.23, 31.07], [2.81, 9.85, 30.92], [5.69, 9.46, 29.79], [3.64, 10.56, 28.41], [1.54, 8.95, 28.33], [6.21, 9.86, 27.35], [1.33, 11.58, 27.19], [5.38, 1.09, 41.34], [3.72, 2.48, 39.98], [1.66, 0.85, 40.17], [6.24, 1.78, 38.77], [1.45, 3.38, 38.64], [0.2, 15.86, 37.44], [2.33, 4.08, 36.11], [0.25, 2.46, 36.17], [4.87, 3.4, 34.89], [0.09, 5.01, 34.84], [5.66, 1.32, 33.58], [3.7, 2.46, 32.27], [1.63, 0.85, 32.32], [6.24, 1.76, 31.09], [1.47, 3.35, 30.89], [4.37, 2.92, 29.7], [2.35, 4.14, 28.38], [0.28, 2.48, 28.26], [5.05, 3.42, 27.09], [0.21, 5.19, 27.07]], "largest_force_eV_per_A": 0.026}, "notes_on_the_results": {"warnings": ["Ca₅P₃O₁₂F's bare levels, and so the dipole, are those of its partly filled plane, and may be far from a real surface's. So may the line-up, where the crystals hardly bond."]}, "run_times": ["structure search with the learned potential PET-MAD and D3 (268 atoms): 1,623 s on 16 vCPUs (AMD EPYC).", "r²SCAN+rVV10 potentials and edges of a bulk crystal in our DFT code (42 atoms): 20 s on 16 vCPUs (AMD EPYC).", "HSE06 band edges of a bulk crystal in our DFT code (42 atoms): 17 s on 60 vCPUs (AMD EPYC).", "r²SCAN+rVV10 relaxation of a slab in our DFT code, 5 runs (100 to 268 atoms): 190 to 1,973 s each on 16 vCPUs (Intel Xeon).", "r²SCAN+rVV10 single point of a slab in our DFT code, 2 runs (268 atoms): 679 to 788 s each on 60 vCPUs (Intel Xeon).", "r²SCAN+rVV10 single point of a slab in our DFT code, 3 runs (100 to 168 atoms): 195 to 445 s each on 16 vCPUs (Intel Xeon)."]}